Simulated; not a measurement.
{"series": "Wet etching by HO₂⁻, as an oxidant, with 6 further water molecules: Si(GeH₃)–GeH₃, with H or OH on the centre", "what_changes": "the number of OH groups on the centre", "about": "These values are gathered from the members' own records, and the series may have further members that aren't given here. A pair of members is compared in the methods that have both. The methods disagree on it if two put it in opposite orders, each by more than any stated margin, and it's otherwise too close to tell if one is within that margin. Signs are counted likewise. A percentage is null where the mean size is within the margin. Agreement between methods doesn't show that they're right.", "quantities": [{"quantity": "the free-energy barrier at 25 °C, in kJ/mol, as the largest rise from the separate reactants, their complex or an intermediate", "methods_and_checks": ["Each cluster is a free molecule, whose name gives the bond that breaks after a dash, or as atoms 1 and 2 of its SMILES, and one step's rate isn't a film's etch rate. The functionals' values are def2-TZVPD single points by PySCF 2.15.1, in SMD water unless another continuum is named, on B3LYP-D4's structures, which a learned potential proposed, and with B3LYP-D4's vibrations. Any CCSD(T) is Psi4 1.11's DLPNO, with MP2's correction to the basis limit and ωB97M-V's solvation. The separate reactants are the cluster alone, and the etchant with its waters, each at 1 mol/L but for water, which is pure. Every method's barrier is along the path whose top is the lowest found by ωB97M-V, though it may start from a minimum beside that path, and every method's highest free energy is on that same path, which needn't be the lowest by the other methods. These calculations missed their check against measurements. ωB97M-V's barriers are 13 kJ/mol (17%) off on average for molecules in water, and order 49 of 53 clearly different pairs rightly, but its differences are about as far off as the measured ones are large. Against films' etch rates it's 27 kJ/mol (30%) off for Si, Ge and their compounds, and 44 (54%) too low for metals' oxides. It orders only 24 of 35 clear pairs of films rightly, and wrongly makes nitride faster than silica in dilute HF, and Ge slower than Si in H₂O₂.", "In our oxidations by peroxides, ωB97M-V is on average 14 kJ/mol (about 12% of the barrier) above CCSD(T) at 100 highest saddles whose O–O is over 1.7 Å, by up to 49, but on average level with it at 292 shorter ones. So a barrier with a long O–O is probably too high, and its choice between two mechanisms with unlike O–O lengths is unreliable.", "The products' complex is the lowest oxidised form that was found, which may lie further steps beyond the last saddle."], "members": [{"member": "SiH₂(GeH₃)–GeH₃", "note": "Oxidation in several steps.", "ωB97M-V": 69.1, "PBE0-D3(BJ)": 59.2, "r²SCAN-D4": 49.0, "LC-ωPBE-D3(BJ)": 100.0, "ωB97M-V in C-PCM": 54.6}, {"member": "Si(GeH₃)(OH)₂–GeH₃", "note": "Oxidation in several steps.", "ωB97M-V": 38.6, "PBE0-D3(BJ)": 47.5, "r²SCAN-D4": 41.8, "LC-ωPBE-D3(BJ)": 62.8, "ωB97M-V in C-PCM": 30.1}], "agreement": {"margin": 4.0, "all methods": {"on_each_member's_sign": {"agree": 2, "disagree": 0}, "on_each_pair's_order": {"agree": 1, "disagree": 0}}, "PBE0-D3(BJ) against ωB97M-V": {"on_each_member's_sign": {"agree": 2, "disagree": 0}, "on_each_pair's_order": {"agree": 1, "disagree": 0}, "mean_difference": -0.5, "mean_absolute_difference_as_percent_of_the_mean_size": 17.5, "mean_absolute_difference_in_changes_between_members_as_percent_of_their_mean_size": 61.6}, "r²SCAN-D4 against ωB97M-V": {"on_each_member's_sign": {"agree": 2, "disagree": 0}, "on_each_pair's_order": {"agree": 1, "disagree": 0}, "mean_difference": -8.45, "mean_absolute_difference_as_percent_of_the_mean_size": 21.6, "mean_absolute_difference_in_changes_between_members_as_percent_of_their_mean_size": 76.4}, "LC-ωPBE-D3(BJ) against ωB97M-V": {"on_each_member's_sign": {"agree": 2, "disagree": 0}, "on_each_pair's_order": {"agree": 1, "disagree": 0}, "mean_difference": 27.6, "mean_absolute_difference_as_percent_of_the_mean_size": 51.2, "mean_absolute_difference_in_changes_between_members_as_percent_of_their_mean_size": 22.0}, "ωB97M-V in C-PCM against ωB97M-V": {"on_each_member's_sign": {"agree": 2, "disagree": 0}, "on_each_pair's_order": {"agree": 1, "disagree": 0}, "mean_difference": -11.5, "mean_absolute_difference_as_percent_of_the_mean_size": 21.4, "mean_absolute_difference_in_changes_between_members_as_percent_of_their_mean_size": 19.7}}}, {"quantity": "the path's highest free energy above the separate reactants at 25 °C, in kJ/mol", "methods_and_checks": ["Each cluster is a free molecule, whose name gives the bond that breaks after a dash, or as atoms 1 and 2 of its SMILES, and one step's rate isn't a film's etch rate. The functionals' values are def2-TZVPD single points by PySCF 2.15.1, in SMD water unless another continuum is named, on B3LYP-D4's structures, which a learned potential proposed, and with B3LYP-D4's vibrations. Any CCSD(T) is Psi4 1.11's DLPNO, with MP2's correction to the basis limit and ωB97M-V's solvation. The separate reactants are the cluster alone, and the etchant with its waters, each at 1 mol/L but for water, which is pure. Every method's barrier is along the path whose top is the lowest found by ωB97M-V, though it may start from a minimum beside that path, and every method's highest free energy is on that same path, which needn't be the lowest by the other methods. These calculations missed their check against measurements. ωB97M-V's barriers are 13 kJ/mol (17%) off on average for molecules in water, and order 49 of 53 clearly different pairs rightly, but its differences are about as far off as the measured ones are large. Against films' etch rates it's 27 kJ/mol (30%) off for Si, Ge and their compounds, and 44 (54%) too low for metals' oxides. It orders only 24 of 35 clear pairs of films rightly, and wrongly makes nitride faster than silica in dilute HF, and Ge slower than Si in H₂O₂.", "In our oxidations by peroxides, ωB97M-V is on average 14 kJ/mol (about 12% of the barrier) above CCSD(T) at 100 highest saddles whose O–O is over 1.7 Å, by up to 49, but on average level with it at 292 shorter ones. So a barrier with a long O–O is probably too high, and its choice between two mechanisms with unlike O–O lengths is unreliable.", "The products' complex is the lowest oxidised form that was found, which may lie further steps beyond the last saddle."], "members": [{"member": "SiH₂(GeH₃)–GeH₃", "ωB97M-V": 69.1, "PBE0-D3(BJ)": 59.2, "r²SCAN-D4": 49.0, "LC-ωPBE-D3(BJ)": 100.0, "ωB97M-V in C-PCM": 54.6}, {"member": "Si(GeH₃)(OH)₂–GeH₃", "ωB97M-V": 33.8, "PBE0-D3(BJ)": 33.9, "r²SCAN-D4": 27.4, "LC-ωPBE-D3(BJ)": 60.2, "ωB97M-V in C-PCM": 15.3}], "agreement": {"margin": 4.0, "all methods": {"on_each_member's_sign": {"agree": 2, "disagree": 0}, "on_each_pair's_order": {"agree": 1, "disagree": 0}}, "PBE0-D3(BJ) against ωB97M-V": {"on_each_member's_sign": {"agree": 2, "disagree": 0}, "on_each_pair's_order": {"agree": 1, "disagree": 0}, "mean_difference": -4.9, "mean_absolute_difference_as_percent_of_the_mean_size": 9.7, "mean_absolute_difference_in_changes_between_members_as_percent_of_their_mean_size": 28.3}, "r²SCAN-D4 against ωB97M-V": {"on_each_member's_sign": {"agree": 2, "disagree": 0}, "on_each_pair's_order": {"agree": 1, "disagree": 0}, "mean_difference": -13.2, "mean_absolute_difference_as_percent_of_the_mean_size": 25.8, "mean_absolute_difference_in_changes_between_members_as_percent_of_their_mean_size": 38.8}, "LC-ωPBE-D3(BJ) against ωB97M-V": {"on_each_member's_sign": {"agree": 2, "disagree": 0}, "on_each_pair's_order": {"agree": 1, "disagree": 0}, "mean_difference": 28.7, "mean_absolute_difference_as_percent_of_the_mean_size": 55.7, "mean_absolute_difference_in_changes_between_members_as_percent_of_their_mean_size": 12.7}, "ωB97M-V in C-PCM against ωB97M-V": {"on_each_member's_sign": {"agree": 2, "disagree": 0}, "on_each_pair's_order": {"agree": 1, "disagree": 0}, "mean_difference": -16.5, "mean_absolute_difference_as_percent_of_the_mean_size": 32.1, "mean_absolute_difference_in_changes_between_members_as_percent_of_their_mean_size": 11.3}}}]}